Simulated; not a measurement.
{"formula": "Sn(SO3)2", "space_group": "P2_1/c", "property": "Bader charges", "method": {"name": "r²SCAN, with Bader's analysis of the density", "program": "our DFT code", "known_error": "In our tests on over 100 crystals, our DFT code's and VASP's mean charges of an element differed by 0.01 e in the median, and by about 0.3 e at most, in perchlorates, where our DFT code's match a calculation with all the electrons."}, "notes": ["A Bader charge is not an oxidation state: in a salt it's usually smaller, and in an alloy it also counts how the atoms share the space.", "Our own script averages the atoms' charges, and gives any maximum of the density on a bond between two like atoms of a non-metal or metalloid to those atoms.", "The values leave out spin–orbit coupling.", "The remaining notes are on the crystal's structure and ground state.", "The gap in r²SCAN is typically 20 to 30% too narrow, by our tests."], "structure": {"cell": {"a": 4.734, "b": 8.421, "c": 7.083, "beta": 114}, "sites": [["Sn", "2a", 0, 0, 0], ["S", "4e", 0.3432, 0.1589, 0.7092], ["O", "4e", 0.0859, 0.0769, 0.7522], ["O", "4e", 0.2746, 0.1619, 0.2107], ["O", "4e", 0.3693, 0.6511, 0.581]], "relaxed_in": "r²SCAN", "starting_structure": "a guess, made by putting other elements into another crystal's structure, and relaxing or resizing it with learned potentials"}, "values": {"mean_charges_e": {"Sn": 2.7, "S": 2.66, "O": -1.34}, "mean_basin_volumes_Å3": {"Sn": 9.8, "S": 12.9, "O": 15.5}}, "ground_state": {"method": "r²SCAN", "program": "our DFT code", "energy_above_hull_meV_per_atom": 53, "magnetic_order": "none"}, "run_times": {"this_property": ["Our DFT code, r²SCAN single point with Bader charges (18 atoms, 144 k-points): 11 s on 16 vCPUs (AMD EPYC)."]}}